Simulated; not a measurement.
{"material": "Im-3m Fe(110) on Fm-3m YN(100)", "family": "metals on semiconductors and insulators", "design": {"substrate": "YN", "film": "Fe", "fit": 1}, "method": "One abrupt interface between two stoichiometric slabs in vacuum, at 0 K, with the film strained to the substrate. Indices are on the axes of each space group's standard setting. Each crystal was relaxed beforehand in r²SCAN+rVV10 in VASP. The learned potential PET-MAD ranked its faces and endings, and with D3 chose the arrangement, and but for magnetic metals and some other magnets set the film's thinning and inner displacements and each slab's far face, which DFT holds as they are. r²SCAN+rVV10 in our DFT code (PAW, 480 eV, dipole correction) relaxed up to 6 Å on each side of the interface, and the same atoms of each slab alone, for up to three pairs of endings. The values are those of the pair with the highest work of separation less the cost of its two cuts, which is the potential's less what the bare slabs gain in DFT. Band edges are those of the unstrained bulk crystals in HSE06, plus any spin–orbit shift from r²SCAN in VASP, lined up by the atoms' potentials in each slab's middle, and followed to the interface along any field there.", "check_against_measurements": {"summary": "The barriers were compared with published measurements on 249 pairs, whatever face was measured and with a pair's two barriers related by its measured gap, and were 0.45 eV off for electrons and 0.53 for holes (root mean square), with the largest misses on wide gaps. Their differences between two substrates under one metal beat predicting none, though for electrons only narrowly without the gaps of over 5 eV, but those between two metals on one substrate didn't: they were 0.44 eV off against 0.38, though 70% of those measured at 0.2 eV or more had the right sign. The works were compared with those of 62 pairs, mostly from liquid drops on ceramics or glass and then raised by 28% (the median by which the solid metals' calculated surface energies exceed their liquids' measured surface tensions), and were 0.76 J/m² too high on average, most of all on nitrides, SiC and diamond, and their differences were worse than predicting none (1.04 against 0.54 J/m²). The dipole is unchecked. Where two metals' barriers were calculated to differ by 0.65 eV or more, the measured difference was typically a third of that, so a ranking of metals is the calculation's, and may not hold in real contacts. The 25 electron barriers that were calculated at 0.6 eV or less, with 1.5 eV or more for holes, were 0.5 eV too low on average. About a fifth of the library was added after this comparison: most of its magnets, ordered alloys and semimetals, every crystal of over 24 atoms, and those with Pr, Nd or a noble gas. Eleven electron barriers with those metals, seven of them Cr's, were then 0.77 eV off, or 0.43 without Cr on BN, which was 2.2 eV too low. Three more were stopped unfinished.", "properties": {"electron barrier": {"bar": "missed, with an error in a change of substrate of 0.63 eV, against a bar of 0.40 and 1.31 for predicting no change", "least_change_taken_as_resolved": "0.65 eV"}, "hole barrier": {"bar": "missed, with an error in a change of substrate of 0.80 eV, against a bar of 0.40 and 1.71 for predicting no change", "least_change_taken_as_resolved": "0.8 eV"}}, "failed": {"a barrier's change between two metals on one substrate": "an error of 0.44 eV, against a bar of 0.40 and 0.38 for predicting no change", "work of separation": "an error in a change of 1.04 J/m², against a bar of 0.45 and 0.54 for predicting no change"}}, "known_limit": "Against measurements of liquid metals on crystals with a gap, this method's works of separation did worse than predicting no change. They are those of ideal, clean faces, and can be many times the measured ones, above all on diamond, SiC and nitrides. Our DFT code often warns that a k-mesh, which is shifted off Γ, lacks the crystal's symmetry. For 107 bulk crystals with that warning, the HSE06 gaps were within 0.1 eV of VASP's. Its effect on the slabs is untested.", "warnings": ["Nothing tests how far the two crystals would react in time, or whether this interface could be grown. Other faces, endings or oxygen contents can give very different values."], "caution": "Some of these results are doubtful; see the notes after them.", "substrate": {"formula": "YN", "space_group": "Fm-3m", "lattice_lengths_A": [4.887, 4.887, 4.887], "face": "(100)", "cells_in_the_ending": 1, "outer_planes_before_relaxing": "YN, YN at 2.4 Å", "on_the_relaxed_bare_face": "each element's outermost atom lies at a depth of 0.0 Å for Y and 0.0 Å for N", "hse06_gap_eV": 1.06, "r2scan_rvv10_gap_without_spin_orbit_coupling_eV": 0.55, "spin_orbit_coupling_included": true, "bare_ionisation_energy_eV": 3.99, "bare_electron_affinity_eV": 2.92}, "film": {"formula": "Fe", "space_group": "Im-3m", "lattice_lengths_A": [2.855, 2.855, 2.855], "face": "(110)", "cells_in_the_ending": 1, "outer_planes_before_relaxing": "Fe, Fe at 2.0 Å", "note": "The lattice lengths are the unstrained crystal's, and the bare levels the strained film's.", "bare_work_function_eV": 4.84}, "fit": "6 cells of Fe(110) on 3 of YN(100), with [1-1-1] along [001], in 35.8 Å² and 96 atoms; the film is strained by +4.8% and −1.2% in the plane and −2.0% along its normal", "values": {"electron_barrier_eV": -0.19, "hole_barrier_eV": 1.25, "work_of_separation_J_per_m2": 2.05, "shortest_distance_across_A": 1.99, "interface_dipole_eV": 2.1}, "standard_errors": {"electron_barrier_eV": 0.2, "hole_barrier_eV": 0.2, "interface_dipole_eV": 0.2}, "definitions": {"electron_barrier_eV": "The substrate's conduction edge less the Fermi level.", "hole_barrier_eV": "The Fermi level less the substrate's valence edge.", "work_of_separation_J_per_m2": "The energy to part the interface into two relaxed slabs, with the film still strained.", "shortest_distance_across_A": "The shortest distance between an atom of the substrate and one of the film.", "interface_dipole_eV": "How far joining raises the film's levels against the substrate's, from where a common vacuum level puts them.", "standard_errors": "Rough allowances for tied endings, a field in a slab, charge in r²SCAN's bands or a semimetal's gap on the k-mesh. They aren't statistical, and leave out the method's own error."}, "search": ["the learned potential PET-MAD, with D3's dispersion, relaxed 32 placings, and has a work of separation of 1.70 J/m² for this one", "YN ends, before relaxing and in one cell of its face, in YN, YN at 2.4 Å", "the potential has no spin, and was given Cr in place of Fe", "in the search, ferromagnetic Fe kept its bulk's structure throughout"], "other_endings": [], "bonding": "shortest distance across 1.99 Å (Fe–N, the film's atom first); contacts within 1.17 times their covalent radii and 0.7 Å of both atoms' shortest: Fe–N 5.6 per nm² at 1.99 Å, Fe–Y 11.2 per nm² at 2.79–2.93 Å", "structure": {"cell_A": [[3.455, 3.455, 0.0], [-6.911, 3.455, 0.0], [0.0, 0.0, 48.0]], "symbols": "Y N Y N Y N Y N Y N Y N Y N Y N Y N Y N Y N Y N Y N Y N Y N Y N Y N Y N Y N Y N Y N Y N Y N Y N Y N Y N Y N Y N Y N Y N Fe Fe Fe Fe Fe Fe Fe Fe Fe Fe Fe Fe Fe Fe Fe Fe Fe Fe Fe Fe Fe Fe Fe Fe Fe Fe Fe Fe Fe Fe Fe Fe Fe Fe Fe Fe", "substrate_atoms": 60, "positions_from_the_learned_potential_A": [[-1.73, 5.18, 6.78], [-3.46, 3.45, 6.81], [-3.45, 3.46, 9.16], [-1.73, 5.18, 9.14], [-1.73, 5.18, 11.61], [-0.0, 3.46, 11.61], [-3.46, 3.46, 14.05], [-1.73, 5.18, 14.05], [-1.73, 5.18, 16.5], [-3.46, 6.91, 16.5], [-3.46, 3.46, 18.94], [-1.73, 5.18, 18.94], [-1.73, 5.18, 21.38], [-0.0, 3.46, 21.38], [-3.46, 3.46, 23.83], [-1.73, 5.18, 23.83], [-1.72, 5.19, 26.28], [-0.01, 0.02, 26.27], [-3.45, 3.49, 28.67], [-1.74, 5.15, 28.61], [-5.18, 5.18, 6.78], [3.45, 3.45, 6.81], [-6.91, 3.46, 9.16], [1.72, 1.73, 9.14], [1.73, 1.73, 11.61], [-3.46, 3.46, 11.61], [3.46, 3.46, 14.05], [-5.18, 5.18, 14.05], [1.73, 1.73, 16.5], [-0.0, 3.46, 16.5], [0.0, 0.0, 18.94], [1.73, 1.73, 18.94], [1.73, 1.73, 21.38], [-3.46, 3.46, 21.38], [0.0, 0.0, 23.83], [1.73, 1.73, 23.83], [1.73, 1.73, 26.28], [-0.0, 3.46, 26.27], [3.43, 3.45, 28.68], [-5.14, 5.19, 28.6], [-1.73, 1.73, 6.78], [-0.0, 3.45, 6.81], [0.0, 3.46, 9.16], [-1.73, 1.73, 9.14], [-1.73, 1.73, 11.61], [3.46, 3.46, 11.61], [-0.0, 3.46, 14.05], [-1.73, 1.73, 14.05], [-1.73, 1.73, 16.5], [-3.46, 3.46, 16.5], [-0.0, 3.46, 18.94], [-1.73, 1.73, 18.94], [-1.73, 1.73, 21.38], [3.46, 3.46, 21.38], [-0.0, 3.46, 23.83], [-1.73, 1.73, 23.83], [-1.73, 1.73, 26.28], [-3.45, 3.44, 26.27], [-0.01, 3.47, 28.67], [-1.72, 1.71, 28.75], [-0.5, 4.54, 41.22], [-1.94, 4.82, 39.25], [-0.5, 4.54, 37.27], [-1.94, 4.82, 35.29], [-0.5, 4.54, 33.31], [-1.94, 4.82, 31.33], [-2.23, 2.81, 41.22], [-3.67, 3.1, 39.25], [-2.23, 2.81, 37.27], [-3.67, 3.1, 35.29], [-2.23, 2.81, 33.31], [-3.67, 3.1, 31.33], [2.37, 3.96, 41.22], [0.94, 4.25, 39.25], [2.37, 3.96, 37.27], [0.94, 4.25, 35.29], [2.37, 3.96, 33.31], [0.94, 4.25, 31.33], [-3.38, 5.11, 41.22], [-4.82, 5.4, 39.25], [-3.38, 5.11, 37.27], [-4.82, 5.4, 35.29], [-3.38, 5.11, 33.31], [-4.82, 5.4, 31.33], [0.65, 2.23, 41.22], [-0.79, 2.52, 39.25], [0.65, 2.23, 37.27], [-0.79, 2.52, 35.29], [0.65, 2.23, 33.31], [-0.79, 2.52, 31.33], [-5.11, 3.39, 41.22], [-6.55, 3.67, 39.25], [-5.11, 3.39, 37.27], [-6.55, 3.67, 35.29], [-5.11, 3.39, 33.31], [-6.55, 3.67, 31.33]], "relaxed_positions_A": [[-1.73, 5.18, 6.78], [-3.46, 3.45, 6.81], [-3.45, 3.46, 9.16], [-1.73, 5.18, 9.14], [-1.73, 5.18, 11.61], [0.0, 3.46, 11.61], [-3.46, 3.46, 14.05], [-1.73, 5.18, 14.05], [-1.73, 5.18, 16.5], [-3.46, 6.91, 16.5], [-3.46, 3.46, 18.94], [-1.73, 5.18, 18.94], [-1.73, 5.18, 21.38], [0.0, 3.46, 21.38], [-3.46, 3.46, 23.83], [-1.73, 5.18, 23.83], [-1.74, 5.19, 26.27], [0.01, -0.01, 26.28], [-3.42, 3.41, 28.7], [-1.74, 5.17, 28.71], [-5.18, 5.18, 6.78], [3.45, 3.45, 6.81], [-6.91, 3.46, 9.16], [1.72, 1.73, 9.14], [1.73, 1.73, 11.61], [-3.46, 3.46, 11.61], [3.46, 3.46, 14.05], [-5.18, 5.18, 14.05], [1.73, 1.73, 16.5], [0.0, 3.46, 16.5], [0.0, 0.0, 18.94], [1.73, 1.73, 18.94], [1.73, 1.73, 21.38], [-3.46, 3.46, 21.38], [0.0, 0.0, 23.83], [1.73, 1.73, 23.83], [1.74, 1.72, 26.28], [-0.0, 3.46, 26.25], [3.42, 3.5, 28.7], [-5.17, 5.2, 28.71], [-1.73, 1.73, 6.78], [-0.0, 3.45, 6.81], [0.0, 3.46, 9.16], [-1.73, 1.73, 9.14], [-1.73, 1.73, 11.61], [3.46, 3.46, 11.61], [0.0, 3.46, 14.05], [-1.73, 1.73, 14.05], [-1.73, 1.73, 16.5], [-3.46, 3.46, 16.5], [0.0, 3.46, 18.94], [-1.73, 1.73, 18.94], [-1.73, 1.73, 21.38], [3.46, 3.46, 21.38], [0.0, 3.46, 23.83], [-1.73, 1.73, 23.83], [-1.73, 1.73, 26.24], [-3.47, 3.46, 26.28], [-0.0, 3.46, 28.61], [-1.73, 1.73, 28.56], [-0.58, 4.6, 41.16], [-2.02, 4.88, 39.19], [-0.58, 4.6, 37.21], [-2.02, 4.89, 35.22], [-0.61, 4.62, 33.17], [-1.76, 5.1, 30.7], [-2.31, 2.87, 41.16], [-3.75, 3.16, 39.19], [-2.31, 2.87, 37.21], [-3.75, 3.16, 35.24], [-2.26, 2.84, 33.32], [-3.54, 3.36, 31.49], [2.3, 4.02, 41.16], [0.86, 4.31, 39.19], [2.3, 4.02, 37.21], [0.84, 4.32, 35.25], [2.26, 4.06, 33.32], [0.9, 4.31, 31.27], [-3.46, 5.17, 41.16], [-4.9, 5.46, 39.19], [-3.46, 5.17, 37.21], [-4.9, 5.46, 35.22], [-3.46, 5.18, 33.18], [-5.16, 5.26, 30.7], [0.57, 2.29, 41.16], [-0.87, 2.58, 39.19], [0.57, 2.29, 37.21], [-0.84, 2.58, 35.25], [0.61, 2.28, 33.17], [-0.9, 2.6, 31.27], [-5.19, 3.45, 41.16], [-6.63, 3.73, 39.19], [-5.19, 3.45, 37.21], [-6.62, 3.73, 35.24], [-5.18, 3.45, 33.25], [-6.83, 3.54, 31.49]], "largest_force_eV_per_A": 0.075}, "notes_on_the_results": {"warnings": ["The Fermi level has reached r²SCAN's own conduction band, whose carriers hold it back, so the barriers are less sure. The edges are read just behind the relaxed atoms.", "A negative barrier's size isn't reliable, since the edges were corrected after the charge had settled, and the k-mesh misses the band's extremum. It means that there is little or no barrier, and that the other is about the gap."]}, "run_times": ["structure search with the learned potential PET-MAD and D3 (96 atoms): 109 s on 16 vCPUs (Intel Xeon).", "r²SCAN+rVV10 potentials and edges of a bulk crystal in our DFT code (2 atoms): 4 s on 16 vCPUs (AMD EPYC).", "HSE06 band edges of a bulk crystal in our DFT code (2 atoms): 5 s on 16 vCPUs (AMD EPYC).", "r²SCAN+rVV10 relaxation of a slab in our DFT code, 3 runs (36 to 96 atoms): 27 to 1,465 s each on 16 vCPUs (Intel Xeon).", "r²SCAN+rVV10 single point of a slab in our DFT code, 3 runs (36 to 96 atoms): 117 to 685 s each on 16 vCPUs (Intel Xeon)."]}